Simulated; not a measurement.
{"material": "P6/mmm SrAg₅(0001) on I-42m Cu₂CdGeSe₄(103)", "family": "metals on semiconductors and insulators", "design": {"substrate": "Cu2CdGeSe4", "film": "SrAg5", "fit": 1}, "method": "One abrupt interface between two stoichiometric slabs in vacuum, at 0 K, with the film strained to the substrate. Indices are on the axes of each space group's standard setting. Each crystal was relaxed beforehand in r²SCAN+rVV10 in VASP. The learned potential PET-MAD ranked its faces and endings, and with D3 chose the arrangement, and but for magnetic metals and some other magnets set the film's thinning and inner displacements and each slab's far face, which DFT holds as they are. r²SCAN+rVV10 in our DFT code (PAW, 480 eV, dipole correction) relaxed up to 6 Å on each side of the interface, and the same atoms of each slab alone, for up to three pairs of endings. The values are those of the pair with the highest work of separation less the cost of its two cuts, which is the potential's less what the bare slabs gain in DFT. Band edges are those of the unstrained bulk crystals in HSE06, plus any spin–orbit shift from r²SCAN in VASP, lined up by the atoms' potentials in each slab's middle, and followed to the interface along any field there.", "check_against_measurements": {"summary": "The barriers were compared with published measurements on 249 pairs, whatever face was measured and with a pair's two barriers related by its measured gap, and were 0.45 eV off for electrons and 0.53 for holes (root mean square), with the largest misses on wide gaps. Their differences between two substrates under one metal beat predicting none, though for electrons only narrowly without the gaps of over 5 eV, but those between two metals on one substrate didn't: they were 0.44 eV off against 0.38, though 70% of those measured at 0.2 eV or more had the right sign. The works were compared with those of 62 pairs, mostly from liquid drops on ceramics or glass and then raised by 28% (the median by which the solid metals' calculated surface energies exceed their liquids' measured surface tensions), and were 0.76 J/m² too high on average, most of all on nitrides, SiC and diamond, and their differences were worse than predicting none (1.04 against 0.54 J/m²). The dipole is unchecked. Where two metals' barriers were calculated to differ by 0.65 eV or more, the measured difference was typically a third of that, so a ranking of metals is the calculation's, and may not hold in real contacts. The 25 electron barriers that were calculated at 0.6 eV or less, with 1.5 eV or more for holes, were 0.5 eV too low on average. About a fifth of the library was added after this comparison: most of its magnets, ordered alloys and semimetals, every crystal of over 24 atoms, and those with Pr, Nd or a noble gas. Eleven electron barriers with those metals, seven of them Cr's, were then 0.77 eV off, or 0.43 without Cr on BN, which was 2.2 eV too low. Three more were stopped unfinished.", "properties": {"electron barrier": {"bar": "missed, with an error in a change of substrate of 0.63 eV, against a bar of 0.40 and 1.31 for predicting no change", "least_change_taken_as_resolved": "0.65 eV"}, "hole barrier": {"bar": "missed, with an error in a change of substrate of 0.80 eV, against a bar of 0.40 and 1.71 for predicting no change", "least_change_taken_as_resolved": "0.8 eV"}}, "failed": {"a barrier's change between two metals on one substrate": "an error of 0.44 eV, against a bar of 0.40 and 0.38 for predicting no change", "work of separation": "an error in a change of 1.04 J/m², against a bar of 0.45 and 0.54 for predicting no change"}}, "known_limit": "Against measurements of liquid metals on crystals with a gap, this method's works of separation did worse than predicting no change. They are those of ideal, clean faces, and can be many times the measured ones, above all on diamond, SiC and nitrides. Our DFT code often warns that a k-mesh, which is shifted off Γ, lacks the crystal's symmetry. For 107 bulk crystals with that warning, the HSE06 gaps were within 0.1 eV of VASP's. Its effect on the slabs is untested.", "warnings": ["Nothing tests how far the two crystals would react in time, or whether this interface could be grown. Other faces, endings or oxygen contents can give very different values."], "caution": "Some of these results are doubtful; see the notes after them.", "substrate": {"formula": "Cu2CdGeSe4", "space_group": "I-42m", "lattice_lengths_A": [5.754, 5.754, 11.037], "face": "(103)", "cells_in_the_ending": 1, "outer_planes_before_relaxing": "Se, Ge at 0.5 Å, CuSe at 1.2 Å, Se at 1.7 Å", "on_the_relaxed_bare_face": "each element's outermost atom lies at a depth of 0.0 Å for Se, 1.1 Å for Ge, 1.9 Å for Cu and 1.9 Å for Cd", "hse06_gap_eV": 0.83, "r2scan_rvv10_gap_without_spin_orbit_coupling_eV": 0.17, "spin_orbit_coupling_included": true, "bare_ionisation_energy_eV": 5.57, "bare_electron_affinity_eV": 4.74}, "film": {"formula": "SrAg5", "space_group": "P6/mmm", "lattice_lengths_A": [5.697, 5.697, 4.548], "face": "(0001)", "cells_in_the_ending": 1, "outer_planes_before_relaxing": "SrAg₂, Ag₃ at 2.3 Å", "on_the_relaxed_bare_face": "each element's outermost atom lies at a depth of 0.0 Å for Ag and 0.3 Å for Sr", "note": "The lattice lengths are the unstrained crystal's, and the bare levels the strained film's.", "bare_work_function_eV": 3.62}, "fit": "4 cells of SrAg₅(0001) on 2 of Cu₂CdGeSe₄(103), with [11-20] along [010], in 117.9 Å² and 200 atoms; the film is strained by +3.8% and +1.0% in the plane and −1.9% along its normal", "values": {"electron_barrier_eV": 0.24, "hole_barrier_eV": 0.58, "work_of_separation_J_per_m2": 1.33, "shortest_distance_across_A": 2.48, "interface_dipole_eV": -1.36}, "standard_errors": {"electron_barrier_eV": 0.2, "hole_barrier_eV": 0.2, "interface_dipole_eV": 0.2}, "definitions": {"electron_barrier_eV": "The substrate's conduction edge less the Fermi level.", "hole_barrier_eV": "The Fermi level less the substrate's valence edge.", "work_of_separation_J_per_m2": "The energy to part the interface into two relaxed slabs, with the film still strained.", "shortest_distance_across_A": "The shortest distance between an atom of the substrate and one of the film.", "interface_dipole_eV": "How far joining raises the film's levels against the substrate's, from where a common vacuum level puts them.", "standard_errors": "Rough allowances for tied endings, a field in a slab, charge in r²SCAN's bands or a semimetal's gap on the k-mesh. They aren't statistical, and leave out the method's own error."}, "search": ["the learned potential PET-MAD, with D3's dispersion, relaxed 32 placings of 4 pairs of endings, and has a work of separation of 1.37 J/m² for this one", "Cu₂CdGeSe₄ ends, before relaxing and in one cell of its face, in Se, Ge at 0.5 Å, CuSe at 1.2 Å, Se at 1.7 Å", "SrAg₅ ends, before relaxing and in one cell of its face, in SrAg₂, Ag₃ at 2.3 Å"], "other_endings": ["in the same DFT with Cu₂CdGeSe₄ ending in Cu, Se at 0.3 Å, Cd at 0.8 Å, Se at 1.2 Å, which ranks 0.20 J/m² behind: electron barrier −0.20 eV, hole barrier 1.02 eV, dipole −0.82 eV and work of separation 1.13 J/m², with a bare ionisation energy of 5.47 eV for Cu₂CdGeSe₄ and Ag–Cu nearest across (its joined cell's furthest atom, of Cu, moved 3.14 Å; less sure, for charge in r²SCAN's own bands, a negative barrier and a rearranged joined cell)", "in the same DFT with SrAg₅ ending in Ag₃, SrAg₂ at 2.3 Å, which ranks 0.28 J/m² behind: electron barrier 0.11 eV, hole barrier 0.72 eV, dipole −0.71 eV and work of separation 1.05 J/m², with a bare work function of 4.14 eV for SrAg₅ and Ag–Se nearest across (its joined cell's furthest atom, of Se, moved 0.65 Å; less sure, for charge in r²SCAN's own bands)"], "bonding": "shortest distance across 2.48 Å (Ag–Ge, the film's atom first); contacts within 1.17 times their covalent radii and 0.7 Å of both atoms' shortest: Ag–Ge 2.5 per nm² at 2.48–3.02 Å, Ag–Se 6.8 per nm² at 2.60–3.09 Å, Ag–Cu 1.7 per nm² at 2.82–2.86 Å, Sr–Se 6.8 per nm² at 2.91–3.36 Å, Sr–Cu 2.5 per nm² at 3.13–3.42 Å", "structure": {"cell_A": [[5.754, 0.0, 0.0], [0.0, 20.489, 0.0], [0.0, 0.0, 50.4]], "symbols": "Cu Se Cd Se Cu Se Ge Se Cu Se Cd Se Cu Se Ge Se Cu Se Cd Se Cu Se Ge Se Cu Se Cd Se Cu Se Ge Se Cu Se Cd Se Cu Se Ge Se Cu Se Cd Se Cu Se Ge Se Cu Se Cd Se Cu Se Ge Se Cu Se Cd Se Cu Se Ge Se Cu Se Cd Se Cu Se Ge Se Cu Se Cd Se Cu Se Ge Se Cu Se Cd Se Cu Se Ge Se Cu Se Cd Se Cu Se Ge Se Cu Se Cd Se Cu Se Ge Se Cu Se Cd Se Cu Se Ge Se Cu Se Cd Se Cu Se Ge Se Cu Se Cd Se Cu Se Ge Se Ag Ag Ag Sr Ag Ag Ag Ag Ag Sr Ag Ag Ag Ag Ag Sr Ag Ag Ag Ag Ag Sr Ag Ag Ag Ag Ag Sr Ag Ag Ag Ag Ag Sr Ag Ag Ag Ag Ag Sr Ag Ag Ag Ag Ag Sr Ag Ag Ag Ag Ag Sr Ag Ag Ag Ag Ag Sr Ag Ag Ag Ag Ag Sr Ag Ag Ag Ag Ag Sr Ag Ag", "substrate_atoms": 128, "positions_from_the_learned_potential_A": [[0.03, 5.64, 7.47], [1.67, 4.28, 6.76], [0.47, 2.1, 7.75], [1.87, 0.05, 7.15], [3.28, 9.2, 8.47], [4.01, 6.76, 8.25], [2.91, 4.66, 8.76], [4.13, 2.65, 9.27], [2.57, 0.67, 9.32], [1.47, 9.23, 9.91], [0.01, 7.03, 10.27], [1.54, 4.91, 10.73], [5.71, 3.11, 11.02], [1.33, 1.15, 11.32], [2.88, 9.47, 11.84], [4.2, 7.54, 12.39], [2.88, 5.56, 12.62], [4.43, 3.76, 12.97], [2.88, 1.65, 13.39], [1.55, 9.78, 13.82], [0.0, 7.98, 14.17], [1.33, 5.99, 14.39], [0.0, 4.07, 14.94], [1.33, 2.15, 15.49], [5.75, 0.16, 15.72], [4.43, 8.61, 16.06], [2.88, 6.49, 16.49], [4.43, 4.38, 16.92], [2.88, 2.58, 17.26], [4.2, 0.6, 17.49], [0.0, 8.92, 18.04], [1.33, 7.0, 18.59], [0.0, 5.01, 18.81], [1.55, 3.21, 19.16], [0.0, 1.1, 19.59], [4.43, 9.23, 20.01], [2.88, 7.43, 20.36], [4.2, 5.45, 20.59], [2.88, 3.52, 21.14], [4.2, 1.6, 21.69], [5.75, 9.86, 21.91], [1.55, 8.06, 22.26], [0.0, 5.95, 22.69], [1.55, 3.83, 23.11], [0.0, 2.04, 23.46], [1.33, 0.05, 23.69], [2.88, 8.37, 24.24], [4.2, 6.45, 24.78], [2.88, 4.46, 25.01], [4.47, 2.7, 25.4], [2.94, 0.58, 25.69], [1.5, 8.78, 26.17], [0.05, 6.93, 26.52], [1.37, 4.93, 26.81], [0.04, 3.03, 27.4], [1.34, 1.0, 27.84], [2.91, 9.35, 28.01], [4.44, 7.52, 28.41], [2.89, 5.43, 28.88], [4.56, 3.3, 29.47], [3.39, 1.32, 29.03], [1.55, 9.68, 30.02], [5.21, 8.62, 30.45], [1.79, 5.56, 31.24], [2.91, 15.89, 7.47], [4.55, 14.53, 6.76], [3.35, 12.34, 7.75], [4.75, 10.29, 7.15], [0.4, 19.45, 8.47], [1.13, 17.01, 8.25], [0.03, 14.91, 8.76], [1.25, 12.89, 9.27], [5.45, 10.91, 9.32], [4.34, 19.48, 9.91], [2.89, 17.27, 10.27], [4.41, 15.16, 10.73], [2.83, 13.35, 11.02], [4.2, 11.39, 11.32], [0.0, 19.71, 11.84], [1.33, 17.79, 12.39], [0.0, 15.8, 12.62], [1.55, 14.0, 12.97], [0.0, 11.89, 13.39], [4.43, 20.02, 13.82], [2.88, 18.23, 14.17], [4.2, 16.24, 14.39], [2.88, 14.32, 14.94], [4.2, 12.39, 15.49], [2.88, 10.41, 15.72], [1.55, 18.85, 16.06], [0.0, 16.74, 16.49], [1.55, 14.63, 16.92], [0.0, 12.83, 17.26], [1.33, 10.84, 17.49], [2.88, 19.16, 18.04], [4.2, 17.24, 18.59], [2.88, 15.25, 18.81], [4.43, 13.45, 19.16], [2.88, 11.34, 19.59], [1.55, 19.48, 20.01], [0.0, 17.68, 20.36], [1.33, 15.69, 20.59], [0.0, 13.77, 21.14], [1.33, 11.84, 21.69], [2.88, 20.1, 21.91], [4.43, 18.3, 22.26], [2.88, 16.19, 22.69], [4.43, 14.08, 23.11], [2.88, 12.28, 23.46], [4.2, 10.29, 23.69], [5.75, 18.61, 24.24], [1.33, 16.69, 24.78], [5.75, 14.7, 25.01], [1.56, 12.89, 25.35], [5.61, 10.95, 25.91], [4.35, 18.93, 26.17], [2.9, 17.05, 26.59], [4.22, 15.08, 26.77], [2.56, 13.46, 27.52], [4.07, 11.45, 28.04], [5.65, 19.53, 28.08], [1.27, 17.57, 28.26], [0.39, 14.95, 28.6], [0.44, 13.38, 30.77], [5.27, 11.16, 30.14], [4.1, 19.73, 29.95], [2.42, 17.71, 30.33], [3.62, 15.69, 30.33], [3.12, 13.81, 43.64], [4.56, 11.25, 43.61], [0.25, 13.81, 43.64], [4.57, 16.37, 41.56], [4.57, 12.96, 41.43], [1.69, 14.66, 41.43], [3.13, 13.81, 39.21], [4.57, 11.25, 39.21], [0.25, 13.81, 39.21], [4.55, 16.38, 37.11], [4.6, 12.96, 36.98], [1.7, 14.64, 36.99], [3.17, 13.8, 34.76], [4.48, 11.24, 34.8], [0.3, 13.8, 34.7], [4.85, 16.36, 32.88], [4.37, 12.76, 32.48], [2.06, 14.71, 32.4], [0.25, 8.69, 43.64], [1.69, 6.13, 43.61], [3.12, 8.69, 43.64], [1.69, 11.25, 41.56], [1.69, 7.84, 41.43], [4.57, 9.54, 41.43], [0.25, 8.69, 39.21], [1.69, 6.12, 39.21], [3.13, 8.69, 39.21], [1.69, 11.22, 37.05], [1.64, 7.82, 36.95], [4.56, 9.49, 36.96], [0.18, 8.66, 34.65], [1.65, 6.12, 34.64], [3.04, 8.68, 34.72], [1.53, 11.28, 32.68], [1.67, 8.01, 32.33], [4.32, 9.73, 32.5], [3.12, 3.57, 43.64], [4.56, 1.01, 43.61], [0.25, 3.57, 43.64], [4.57, 6.13, 41.56], [4.57, 2.72, 41.43], [1.69, 4.42, 41.43], [3.13, 3.56, 39.21], [4.57, 1.0, 39.21], [0.25, 3.56, 39.21], [4.54, 6.11, 36.94], [4.58, 2.73, 37.0], [1.66, 4.46, 36.95], [3.13, 3.59, 34.74], [4.58, 1.02, 34.81], [0.19, 3.59, 34.71], [4.67, 5.79, 32.23], [4.5, 2.4, 32.46], [1.66, 3.15, 32.45], [0.25, 18.94, 43.64], [1.69, 16.37, 43.61], [3.12, 18.94, 43.64], [1.69, 1.0, 41.56], [1.69, 18.08, 41.43], [4.57, 19.78, 41.43], [0.25, 18.93, 39.21], [1.69, 16.37, 39.21], [3.13, 18.93, 39.21], [1.73, 1.04, 36.88], [1.63, 18.06, 36.99], [4.63, 19.82, 37.02], [0.25, 19.0, 34.73], [1.83, 16.32, 34.78], [3.17, 18.91, 34.91], [1.12, 0.32, 30.93], [1.81, 18.16, 32.69], [4.26, 19.92, 32.6]], "relaxed_positions_A": [[0.03, 5.64, 7.47], [1.67, 4.28, 6.76], [0.47, 2.1, 7.75], [1.87, 0.05, 7.15], [3.28, 9.2, 8.47], [4.01, 6.76, 8.25], [2.91, 4.66, 8.76], [4.13, 2.65, 9.27], [2.57, 0.67, 9.32], [1.47, 9.23, 9.91], [0.01, 7.03, 10.27], [1.54, 4.91, 10.73], [5.71, 3.11, 11.02], [1.33, 1.15, 11.32], [2.88, 9.47, 11.84], [4.2, 7.54, 12.39], [2.88, 5.56, 12.62], [4.43, 3.76, 12.97], [2.88, 1.65, 13.39], [1.55, 9.78, 13.82], [0.0, 7.98, 14.17], [1.33, 5.99, 14.39], [0.0, 4.07, 14.94], [1.33, 2.15, 15.49], [5.75, 0.16, 15.72], [4.43, 8.61, 16.06], [2.88, 6.49, 16.49], [4.43, 4.38, 16.92], [2.88, 2.58, 17.26], [4.2, 0.6, 17.49], [0.0, 8.92, 18.04], [1.33, 7.0, 18.59], [0.0, 5.01, 18.81], [1.55, 3.21, 19.16], [0.0, 1.1, 19.59], [4.43, 9.23, 20.01], [2.88, 7.43, 20.36], [4.2, 5.45, 20.59], [2.88, 3.52, 21.14], [4.2, 1.6, 21.69], [5.75, 9.86, 21.91], [1.55, 8.06, 22.26], [0.0, 5.95, 22.69], [1.55, 3.83, 23.11], [0.0, 2.04, 23.46], [1.33, 0.05, 23.69], [2.88, 8.37, 24.24], [4.2, 6.45, 24.78], [2.88, 4.46, 25.01], [4.47, 2.7, 25.39], [2.94, 0.58, 25.69], [1.5, 8.79, 26.17], [0.06, 6.94, 26.51], [1.38, 4.94, 26.81], [0.04, 3.04, 27.4], [1.35, 1.0, 27.85], [2.89, 9.37, 28.02], [4.42, 7.54, 28.38], [2.9, 5.44, 28.9], [4.57, 3.27, 29.49], [3.39, 1.31, 29.03], [1.52, 9.67, 30.02], [5.19, 8.57, 30.47], [1.76, 5.56, 31.25], [2.91, 15.89, 7.47], [4.55, 14.53, 6.76], [3.35, 12.34, 7.75], [4.75, 10.29, 7.15], [0.4, 19.45, 8.47], [1.13, 17.01, 8.25], [0.03, 14.91, 8.76], [1.25, 12.89, 9.27], [5.45, 10.91, 9.32], [4.34, 19.48, 9.91], [2.89, 17.27, 10.27], [4.41, 15.16, 10.73], [2.83, 13.35, 11.02], [4.2, 11.39, 11.32], [0.0, 19.71, 11.84], [1.33, 17.79, 12.39], [0.0, 15.8, 12.62], [1.55, 14.0, 12.97], [0.0, 11.89, 13.39], [4.43, 20.02, 13.82], [2.88, 18.23, 14.17], [4.2, 16.24, 14.39], [2.88, 14.32, 14.94], [4.2, 12.39, 15.49], [2.88, 10.41, 15.72], [1.55, 18.85, 16.06], [0.0, 16.74, 16.49], [1.55, 14.63, 16.92], [0.0, 12.83, 17.26], [1.33, 10.84, 17.49], [2.88, 19.16, 18.04], [4.2, 17.24, 18.59], [2.88, 15.25, 18.81], [4.43, 13.45, 19.16], [2.88, 11.34, 19.59], [1.55, 19.48, 20.01], [0.0, 17.68, 20.36], [1.33, 15.69, 20.59], [0.0, 13.77, 21.14], [1.33, 11.84, 21.69], [2.88, 20.1, 21.91], [4.43, 18.3, 22.26], [2.88, 16.19, 22.69], [4.43, 14.08, 23.11], [2.88, 12.28, 23.46], [4.2, 10.29, 23.69], [5.75, 18.61, 24.24], [1.33, 16.69, 24.78], [5.75, 14.7, 25.01], [1.57, 12.89, 25.34], [5.6, 10.97, 25.9], [4.34, 18.93, 26.17], [2.89, 17.05, 26.59], [4.22, 15.08, 26.77], [2.56, 13.43, 27.52], [4.08, 11.46, 28.04], [5.67, 19.53, 28.06], [1.27, 17.56, 28.27], [0.4, 14.94, 28.59], [0.46, 13.38, 30.76], [5.17, 11.14, 30.23], [4.11, 19.72, 29.92], [2.44, 17.74, 30.32], [3.6, 15.7, 30.35], [3.12, 13.82, 43.65], [4.56, 11.26, 43.62], [0.24, 13.82, 43.65], [4.57, 16.38, 41.56], [4.57, 12.97, 41.43], [1.69, 14.67, 41.43], [3.13, 13.81, 39.22], [4.56, 11.25, 39.22], [0.25, 13.82, 39.22], [4.55, 16.37, 37.12], [4.61, 12.97, 36.98], [1.68, 14.64, 36.99], [3.18, 13.8, 34.78], [4.5, 11.24, 34.81], [0.31, 13.8, 34.7], [4.84, 16.35, 32.9], [4.36, 12.73, 32.47], [2.04, 14.72, 32.44], [0.25, 8.7, 43.65], [1.68, 6.14, 43.62], [3.12, 8.7, 43.65], [1.69, 11.26, 41.56], [1.69, 7.85, 41.43], [4.57, 9.54, 41.43], [0.25, 8.69, 39.22], [1.69, 6.13, 39.22], [3.12, 8.69, 39.22], [1.69, 11.22, 37.05], [1.64, 7.84, 36.96], [4.56, 9.48, 36.96], [0.18, 8.64, 34.65], [1.64, 6.12, 34.67], [3.07, 8.65, 34.73], [1.53, 11.28, 32.66], [1.71, 7.99, 32.37], [4.31, 9.73, 32.51], [3.12, 3.57, 43.65], [4.56, 1.01, 43.62], [0.24, 3.57, 43.65], [4.57, 6.13, 41.56], [4.57, 2.72, 41.43], [1.69, 4.42, 41.43], [3.13, 3.57, 39.22], [4.56, 1.01, 39.22], [0.25, 3.57, 39.22], [4.54, 6.1, 36.89], [4.58, 2.74, 37.0], [1.66, 4.43, 36.94], [3.13, 3.59, 34.74], [4.58, 1.03, 34.81], [0.2, 3.59, 34.71], [4.63, 5.83, 32.32], [4.49, 2.41, 32.46], [1.67, 3.18, 32.44], [0.25, 18.94, 43.65], [1.68, 16.38, 43.62], [3.12, 18.94, 43.65], [1.69, 1.01, 41.56], [1.69, 18.09, 41.43], [4.57, 19.79, 41.43], [0.25, 18.94, 39.22], [1.69, 16.38, 39.22], [3.12, 18.94, 39.22], [1.72, 1.04, 36.84], [1.63, 18.08, 37.0], [4.63, 19.81, 37.02], [0.24, 18.99, 34.73], [1.82, 16.34, 34.8], [3.18, 18.9, 34.9], [1.13, 0.37, 30.97], [1.8, 18.15, 32.68], [4.26, 19.9, 32.6]], "largest_force_eV_per_A": 0.024}, "notes_on_the_results": {"warnings": ["The Fermi level has reached r²SCAN's own conduction band, whose carriers hold it back, so the barriers are less sure. The edges are read just behind the relaxed atoms.", "The joined cell has rearranged, moving an atom of Se in Cu₂CdGeSe₄ by 1.8 Å and an atom of Sr in SrAg₅ by 1.8 Å, and another search could end elsewhere.", "The crystals have begun to react or mix, and the values include that. These atoms have lost at least half of their shortest bonds to their own crystal, and are bonded to the other: 1 Se of Cu₂CdGeSe₄ (from Ge to Ag) and 1 Se of Cu₂CdGeSe₄ (from Cd to Ag)."]}, "run_times": ["structure search with the learned potential PET-MAD and D3 (200 atoms): 499 s on 16 vCPUs (AMD EPYC).", "r²SCAN+rVV10 potentials and edges of a bulk crystal in our DFT code (8 atoms): 15 s on 16 vCPUs (AMD EPYC).", "HSE06 band edges of a bulk crystal in our DFT code (8 atoms): 19 s on 16 vCPUs (AMD EPYC).", "r²SCAN+rVV10 relaxation of a slab in our DFT code, 3 runs (200 atoms): 688 to 1,318 s each on 60 vCPUs (AMD EPYC, Intel Xeon).", "r²SCAN+rVV10 single point of a slab in our DFT code, 3 runs (200 atoms): 418 to 819 s each on 60 vCPUs (AMD EPYC, Intel Xeon).", "r²SCAN+rVV10 relaxation of a slab in our DFT code, 4 runs (72 to 128 atoms): 76 to 513 s each on 16 vCPUs (AMD EPYC).", "r²SCAN+rVV10 single point of a slab in our DFT code, 4 runs (72 to 128 atoms): 56 to 352 s each on 16 vCPUs (AMD EPYC)."]}